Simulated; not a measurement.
{"title": "Ordered monolayers of R–COOH (R = benzyl) on bare Rh(111)", "method": "Plane-wave PAW DFT in VASP 6.6.1, at 0 K with no vibrations. rev-vdW-DF2 relaxed the structures, and r²SCAN+rVV10, optB88-vdW and BEEF-vdW are single points on those. The three vdW-DFs use VASP's recommended PAW datasets at 500 eV, and r²SCAN+rVV10 harder ones at 600 eV. The single points have real-space projectors, a dipole correction and on a metal a finer mesh of k-points than the relaxations. Smearing is Gaussian, of 0.15 eV on a metal and otherwise 0.03, and energies are extrapolated to none. At each density, rigid molecules with extended chains were packed from random starts, the learned potential PET-MAD-S with D3 relaxed and varied the best of those, and DFT relaxed the lowest few. The free molecule is the lowest of up to four conformers, with its chain extended. Where a layer seemed to lie too high it had a further start, which was built from a like layer with another tail or on a like face, or came from a longer search on the potential. Further searches started with a ring lying flat on the face, and at each density also with an upright molecule beside it. That one had to stay bound to the face.", "known_errors": "This kind of calculation missed our marks against measured monolayers, each of which was compared at its measured density, or else at the one with the lowest energy per molecule. For 33 layers the change of work function was off by 0.5 to 0.6 eV (69 to 87%, by the functional), mostly too negative, which is about as poor as guessing one value. Only 8 of those were measured from a clean face, and there rev-vdW-DF2 was off by 0.4 eV (56%). The tilts of 22 were off by 23° (109%), mostly too large. The thicknesses of 13 were off by 18%, and the densities of 18 by 19%, both mostly too small. The energies are unchecked. A second, harder search of 55 random layers found a packing over 0.1 eV lower for 3 of them, by up to 0.3 eV (16%). It moved their changes of work function, which depend strongly on the packing, by about 0.14 eV (12%) on average, and by up to 1.6 eV. Finer k-points moved 16 layers' energies by at most 0.02 eV (0.3% on average). The layer is a perfect crystal with at most three molecules in its cell, on a flat face. So small a cell can space the heads unevenly, which overstates a layer's crowding. A real layer has disordered chains, domains and pinholes, and may rebuild the face, as thiolates do on Cu, Ag and Au by binding adatoms. The search started from the stated form of the head, with acidic protons free to move, so another form may be lower. No barrier to forming the layer, or to its falling apart, was calculated. The energies leave out the entropy that a gas loses on binding, and any solvent, so they don't by themselves say which density forms. ", "face": {"name": "bare Rh(111)", "made": "The slab was cut from the bulk crystal, with 4 atomic layers. The lowest 2 are held at the bulk's places. It keeps the lattice constants of r²SCAN+rVV10, and was relaxed again in each layer's own cell.", "caveat": "In r²SCAN+rVV10 this slab is slightly lower with weak magnetic moments, which are probably an artefact of the functional."}, "molecule": {"formula": "C₈H₈O₂", "smiles": "OC(=O)Cc1ccccc1", "R": "benzyl"}, "equation": "R–COOH → RCOO* + ½ H₂", "notation": "* marks what is on the face, and a negative energy is downhill from the clean face and the gas. A tilt is from the face's normal, and the thickness runs from the clean face's highest atom to each molecule's highest, both other than H, and is averaged over the cell's molecules. The change of work function is that of the vacuum level over the face, against that under the slab.", "layers": [{"molecules_per_nm²": 4.6, "area_per_molecule_Å²": 21.7, "molecules_in_the_cell": 2, "k_points": "7×7", "energy_of_the_equation_per_molecule_eV": {"rev-vdW-DF2": -1.15, "r²SCAN+rVV10": -1.4, "optB88-vdW": -1.41, "BEEF-vdW": -0.56}, "energy_per_area_in_rev-vdW-DF2_eV_per_nm²": -5.3, "change_of_work_function_eV": {"rev-vdW-DF2": -1.49, "r²SCAN+rVV10": -1.43, "optB88-vdW": -1.44, "BEEF-vdW": -1.29}, "work_function_of_the_clean_slab_eV": {"rev-vdW-DF2": 5.46, "r²SCAN+rVV10": 5.25, "optB88-vdW": 5.46, "BEEF-vdW": 5.36}, "tilt_of_each_tail_degrees": [46, 49], "thickness_Å": 7.5, "each_molecule's_bonds_to_the_face_Å": ["O–Rh 2.06, O–Rh 2.09", "O–Rh 2.09, O–Rh 2.10"], "packings_relaxed_with_the_potential": 80, "DFT's_other_packings_above_it_eV_per_molecule": [0.02, 0.07]}, {"molecules_per_nm²": 4.02, "area_per_molecule_Å²": 24.9, "molecules_in_the_cell": 2, "k_points": "6×6", "energy_of_the_equation_per_molecule_eV": {"rev-vdW-DF2": -1.35, "r²SCAN+rVV10": -1.62, "optB88-vdW": -1.62, "BEEF-vdW": -0.78}, "energy_per_area_in_rev-vdW-DF2_eV_per_nm²": -5.4, "change_of_work_function_eV": {"rev-vdW-DF2": -1.29, "r²SCAN+rVV10": -1.24, "optB88-vdW": -1.25, "BEEF-vdW": -1.1}, "work_function_of_the_clean_slab_eV": {"rev-vdW-DF2": 5.45, "r²SCAN+rVV10": 5.24, "optB88-vdW": 5.45, "BEEF-vdW": 5.36}, "tilt_of_each_tail_degrees": [65, 68], "thickness_Å": 6.7, "each_molecule's_bonds_to_the_face_Å": ["O–Rh 2.08, O–Rh 2.10", "O–Rh 2.06, O–Rh 2.09"], "packings_relaxed_with_the_potential": 80, "DFT's_other_packings_above_it_eV_per_molecule": [0.02, 0.12]}, {"molecules_per_nm²": 3.22, "area_per_molecule_Å²": 31.1, "molecules_in_the_cell": 2, "k_points": "5×6", "energy_of_the_equation_per_molecule_eV": {"rev-vdW-DF2": -1.95, "r²SCAN+rVV10": -2.27, "optB88-vdW": -2.02, "BEEF-vdW": -1.0}, "energy_per_area_in_rev-vdW-DF2_eV_per_nm²": -6.3, "change_of_work_function_eV": {"rev-vdW-DF2": -0.44, "r²SCAN+rVV10": -0.33, "optB88-vdW": -0.42, "BEEF-vdW": -0.23}, "work_function_of_the_clean_slab_eV": {"rev-vdW-DF2": 5.46, "r²SCAN+rVV10": 5.25, "optB88-vdW": 5.47, "BEEF-vdW": 5.37}, "tilt_of_each_tail_degrees": [99, 70], "thickness_Å": 5.0, "each_molecule's_bonds_to_the_face_Å": ["O–Rh 2.05, C–Rh 2.16, C–Rh 2.18, C–Rh 2.18, C–Rh 2.18, C–Rh 2.19, C–Rh 2.20", "O–Rh 2.09, O–Rh 2.12"], "packings_relaxed_with_the_potential": 62, "DFT's_other_packings_above_it_eV_per_molecule": [0.13, 0.14], "doubts": ["Some of these results are doubtful; see the notes after them."], "notes_on_the_results": {"doubts": ["A ring has leant over, and binds the metal through its own carbons, so its values are unlike an upright layer's, which in BEEF-vdW is often the lower."]}}], "between_the_densities": {"molecules_per_nm²_with_the_lowest_energy_per_molecule": {"rev-vdW-DF2": 3.22, "r²SCAN+rVV10": 3.22, "optB88-vdW": 3.22, "BEEF-vdW": 3.22}, "one_density_is_within_0.05_eV_of_the_lowest_in_every_method": true, "energy_of_each_added_molecule_eV": {"from 3.22 to 4.02 per nm²": {"rev-vdW-DF2": 1.0, "r²SCAN+rVV10": 1.0, "optB88-vdW": 0.0, "BEEF-vdW": 0.1}, "from 4.02 to 4.60 per nm²": {"rev-vdW-DF2": 0.3, "r²SCAN+rVV10": 0.1, "optB88-vdW": 0.0, "BEEF-vdW": 1.0}}, "note": "An added molecule's energy is a small difference between two layers, which magnifies their errors several times."}, "structure_of_one_layer": {"molecules_per_nm²": 3.22, "cell_Å": [[0.0, -9.279, 0.0], [6.696, -2.32, 0.0], [0.0, 0.0, 36.0]], "atoms_Å": ["Rh 1.34 -0.77 1.00 held", "Rh 2.68 -1.55 3.19 held", "Rh 4.03 -2.31 5.39", "Rh 5.35 -3.10 7.59", "Rh 5.36 -3.09 1.00 held", "Rh 0.00 -1.55 3.19 held", "Rh 1.33 -2.32 5.36", "Rh 2.68 -3.08 7.49", "Rh 0.00 -7.73 1.00 held", "Rh 1.34 -8.51 3.19 held", "Rh 2.69 -9.28 5.37", "Rh 4.03 -10.06 7.60", "Rh 4.02 -10.05 1.00 held", "Rh 5.36 -10.83 3.19 held", "Rh -0.01 0.01 5.37", "Rh 1.35 -0.79 7.48", "Rh 1.34 -5.41 1.00 held", "Rh 2.68 -6.19 3.19 held", "Rh 4.01 -6.96 5.36", "Rh 5.35 -7.72 7.48", "Rh 5.36 -7.73 1.00 held", "Rh 0.00 -6.19 3.19 held", "Rh 1.34 -6.96 5.37", "Rh 2.70 -7.78 7.64", "Rh 2.68 -7.73 1.00 held", "Rh 4.02 -8.51 3.19 held", "Rh 5.36 -9.28 5.36", "Rh 0.04 -7.72 7.59", "Rh 0.00 -3.09 1.00 held", "Rh 1.34 -3.87 3.19 held", "Rh 2.68 -4.65 5.35", "Rh 3.96 -5.43 7.59", "Rh 4.02 -5.41 1.00 held", "Rh 5.36 -6.19 3.19 held", "Rh -0.00 -4.63 5.37", "Rh 1.30 -5.36 7.60", "Rh 2.68 -3.09 1.00 held", "Rh 4.02 -3.87 3.19 held", "Rh 5.34 -4.64 5.39", "Rh -0.02 -3.08 7.59", "O 3.73 -10.30 11.77", "C 3.42 -9.97 10.62", "O 4.28 -10.06 9.63", "C 2.05 -9.40 10.32", "C 2.03 -8.01 9.72", "C 0.71 -7.37 9.63", "C 0.71 -5.91 9.66", "C 1.91 -5.13 9.67", "C 3.22 -5.78 9.61", "C 3.23 -7.23 9.68", "H 1.48 -9.38 11.26", "H 1.52 -10.13 9.65", "H -0.14 -7.87 10.12", "H -0.22 -5.41 9.97", "H 1.86 -4.10 10.01", "H 4.02 -5.26 10.14", "H 4.16 -7.70 10.02", "O 6.61 -5.23 9.70", "C 6.08 -4.22 10.27", "O 5.50 -3.26 9.67", "C 6.12 -4.17 11.80", "C 4.98 -4.99 12.38", "C 5.11 -6.37 12.54", "C 4.03 -7.14 12.99", "C 2.81 -6.51 13.27", "C 2.68 -5.13 13.13", "C 3.76 -4.36 12.68", "H 6.01 -3.11 12.10", "H 7.09 -4.56 12.13", "H 6.06 -6.86 12.31", "H 4.13 -8.22 13.09", "H 1.96 -7.11 13.62", "H 1.74 -4.64 13.38", "H 3.66 -3.28 12.56"]}, "run_times": ["rev-vdW-DF2 relaxation of a molecule in VASP, with the learned potential PET-MAD-S choosing the steps, 2 runs (18 atoms): 328 to 359 s each on 32 vCPUs (AMD EPYC).", "single points of a molecule in VASP, in rev-vdW-DF2, optB88-vdW, BEEF-vdW (18 atoms): 261 s on 32 vCPUs (Intel Xeon).", "single points of a molecule in VASP, in r²SCAN+rVV10 (18 atoms): 386 s on 32 vCPUs (AMD EPYC).", "rev-vdW-DF2 relaxation of a molecule in VASP, with the learned potential PET-MAD-S choosing the steps (2 atoms): 160 s on 8 vCPUs (AMD EPYC).", "single points of a molecule in VASP, in rev-vdW-DF2, optB88-vdW, BEEF-vdW (2 atoms): 206 s on 8 vCPUs (AMD EPYC).", "single points of a molecule in VASP, in r²SCAN+rVV10 (2 atoms): 183 s on 8 vCPUs (AMD EPYC).", "search over packings with the learned potential PET-MAD-S and D3, 5 runs (62 to 74 atoms): 381 to 833 s each on 32 vCPUs (AMD EPYC, Intel Xeon).", "rev-vdW-DF2 relaxation in VASP, with the learned potential PET-MAD-S choosing the steps, 9 runs (62 to 74 atoms): 1,660 to 3,157 s each on 32 vCPUs (AMD EPYC, Intel Xeon).", "rev-vdW-DF2 relaxation in VASP, with the learned potential PET-MAD-S choosing the steps, 14 runs (20 to 40 atoms): 1,240 to 4,013 s each on 16 vCPUs (AMD EPYC, Intel Xeon).", "single points in VASP, in rev-vdW-DF2, optB88-vdW, BEEF-vdW, 7 runs (62 to 74 atoms): 4,051 to 6,271 s each on 32 vCPUs (AMD EPYC, Intel Xeon).", "single points in VASP, in rev-vdW-DF2, optB88-vdW, BEEF-vdW, 7 runs (28 to 40 atoms): 5,186 to 6,841 s each on 16 vCPUs (AMD EPYC, Intel Xeon).", "single points in VASP, in r²SCAN+rVV10, 6 runs (28 to 74 atoms): 6,547 to 10,541 s each on 32 vCPUs (AMD EPYC, Intel Xeon).", "single points in VASP, in rev-vdW-DF2, with spin, 3 runs (62 to 74 atoms): 1,147 to 1,914 s each on 32 vCPUs (AMD EPYC, Intel Xeon).", "search over packings with the learned potential PET-MAD-S and D3, 2 runs (37 atoms): 189 to 241 s each on 16 vCPUs (AMD EPYC, Intel Xeon)."]}